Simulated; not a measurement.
{"formula": "Rb2SrAs2O7", "space_group": "C2/c", "property": "effective masses", "method": {"name": "r²SCAN without spin–orbit coupling or phonons, as the bare bands' conductivity masses, averaged over each edge's carriers at 300 K", "program": "The DFT code and BoltzTraP2 26.3.1", "known_error": "We have no test on bands as narrow as its holes', whose masses depend strongly on the functional, and whose real carriers often hop as small polarons, while in our tests the electrons' masses of 12 semiconductors were 8% off HSE06's."}, "notes": ["A carrier's mass is the harmonic mean over directions.", "The distance to the next band is the least at one k-point, among the states within 0.1 eV of the edge.", "The remaining notes are on the crystal's structure and ground state.", "The gap in r²SCAN is typically 20 to 30% too narrow, by our tests."], "values": {"electron_mass_mₑ": 0.49, "electron_masses_by_direction_mₑ": {"at 2° from c": 0.48, "across that direction": 0.49}, "electron_density_of_states_mass_mₑ": 0.48, "effective_density_of_conduction_states_at_300_K_per_cm3": 8.3e+18, "conduction_bottom_at": "Γ", "distance_to_the_next_conduction_band_eV": 0.78, "hole_mass_mₑ": 4.7, "hole_masses_by_direction_mₑ": {"at 6° from a": 3.3, "along b": 3.7, "at 6° from the normal to the ab plane": 14}, "hole_density_of_states_mass_mₑ": 4.5, "effective_density_of_valence_states_at_300_K_per_cm3": 2.4e+20, "valence_top_at": "Γ", "distance_to_the_next_valence_band_eV": 0.0}, "structure": {"cell": {"a": 10.647, "b": 6.016, "c": 13.785, "beta": 107.01}, "sites": [["Rb", "8f", 0.1502, 0.2115, 0.6707], ["Sr", "4c", 0.25, 0.25, 0], ["As", "8f", 0.0275, 0.2803, 0.3688], ["O", "4e", 0, 0.1387, 0.25], ["O", "8f", 0.1065, 0.4832, 0.8615], ["O", "8f", 0.1142, 0.0913, 0.4485], ["O", "8f", 0.1244, 0.3221, 0.1227]], "relaxed_in": "r²SCAN", "starting_structure": "a guess, made by putting other elements into another crystal's structure, and relaxing or resizing it with learned potentials"}, "ground_state": {"method": "r²SCAN", "program": "dft", "energy_above_hull_meV_per_atom": 0, "magnetic_order": "none"}, "run_times": {"this_property": ["r²SCAN single point with band energies, 6 runs (24 atoms, 30 k-points): from 5 s (bands at 19 k-points) to 68 s (bands at 320 k-points) on 16 vCPUs, summing to 3.0 min.", "BoltzTraP2, band interpolation and Boltzmann transport (24 atoms, 10 bands, 285 irreducible k-points): 16 s on 4 vCPUs (Intel Xeon).", "Together these used 49 vCPU-minutes."]}}